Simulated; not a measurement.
{"formula": "CaAg5SbO6", "space_group": "P-31c", "property": "orbital make-up of the electronic states", "method": {"name": "r²SCAN, with Löwdin's projections of the states", "program": "our DFT code", "known_error": "In our tests on 61 crystals, our DFT code and VASP agreed within 0.05 eV on a centre and 1 point on a share nine times in ten, but another choice of orbitals often changes a share by 10 to 60% of itself, and typically moves a centre by 0.1 eV, or by 0.3 for an early metal's d and 0.7 for a metal's p."}, "notes": ["Our DFT code projects the states on free atoms' orbitals, made orthogonal by Löwdin's method, and our own script averages over energy, so counts and shares are approximate.", "A shell's centre is the mean energy of the middle 80% of its filled states, over all its element's atoms, and its marks are the means around their 10% and 90% points. Its count includes its share of the bonds, so a formally empty shell has one too.", "What a shell has below the lowest energy that is counted, as in the 2s bands of N, O and F, is left out, so its count can be short.", "Energies are from the valence-band top, and states are counted down to −12 eV, or −17 for Sb 5s. A shell may have gaps between its marks, so its centre is a mean and needn't be a level. Weight in a distant band can pull a mark far out, and the centre too.", "The shares of the highest filled and the lowest empty state are means over any states that are degenerate with them. Those within 0.3 eV can differ, since a flatter band nearby can outweigh that state.", "The empty d shell of Ca is projected on for the shares, and not for the counts.", "The d shell of Ca is wide enough to take in part of the neighbours' states, so its weight in the filled states can be too high.", "These states are calculated without spin–orbit coupling, which would split Sb 5p.", "The remaining notes are on the crystal's structure and ground state.", "r²SCAN puts Cu's and Ag's filled d levels too high, so such a compound's gap is typically 0.8 to 1.5 eV too narrow, and can close."], "caution": "Some of these results are doubtful; see the notes after them.", "structure": {"cell": {"a": 5.912, "c": 12.333}, "sites": [["Ag", "4e", 0, 0, 0.1196], ["Ag", "6g", 0.5, 0, 0], ["Ca", "2c", "1/3", "2/3", 0.25], ["Sb", "2d", "2/3", "1/3", 0.25], ["O", "12i", 0.0423, 0.3975, 0.6589]], "relaxed_in": "r²SCAN", "starting_structure": "a guess, made by putting other elements into another crystal's structure, and relaxing or resizing it with learned potentials"}, "values": {"filled_shells": {"Ag 4d": {"electrons_per_atom": 9.8, "centre_eV": -3.04, "lower_mark_eV": -4.7, "upper_mark_eV": -1.2}, "Sb 5s": {"electrons_per_atom": 0.7, "centre_eV": -8.68, "lower_mark_eV": -8.8, "upper_mark_eV": -5.9}, "Sb 5p": {"electrons_per_atom": 1.1, "centre_eV": -5.38, "lower_mark_eV": -6.2, "upper_mark_eV": -2.2}, "O 2p": {"electrons_per_atom": 5.1, "centre_eV": -3.25, "lower_mark_eV": -5.9, "upper_mark_eV": -0.8}}, "shares_within_0.3_eV_of_the_valence_band_top_percent": {"Ag 4d": 47, "O 2p": 44, "Ca 3d": 1, "the rest": 9}, "shares_within_0.3_eV_of_the_conduction_band_bottom_percent": {"Ag 4d": 22, "O 2p": 18, "Sb 5s": 4, "the rest": 55}, "shares_of_the_highest_filled_state_percent": {"Ag 4d": 47, "O 2p": 45, "the rest": 7}, "shares_of_the_lowest_empty_state_percent": {"Ag 4d": 24, "O 2p": 13, "Sb 5s": 5, "the rest": 58}}, "ground_state": {"method": "r²SCAN", "program": "our DFT code", "energy_above_hull_meV_per_atom": 0, "magnetic_order": "none"}, "notes_on_the_results": {"notes": ["The rest of the states lies in shells that aren't named, such as most elements' outer s, or in no orbital, as between the atoms. At the conduction-band bottom it is so large that the named shells are a poor description. Most metals' empty p shells aren't projected on, so their neighbours' counts and shares take in part of that weight."]}, "run_times": {"this_property": ["Our DFT code, r²SCAN single point with density of states, 2 runs (26 atoms, 108 k-points, 605-point k-mesh for the density of states): 31 to 36 s each on 16 vCPUs.", "Of these, the runs added for the analysis of the shells (methods run: r²SCAN) used 8.3 vCPU-minutes.", "Of these, the runs added for the analysis of the band edges (methods run: r²SCAN) used 9.6 vCPU-minutes.", "A calculation may also rest on runs that weren't added for it."]}}